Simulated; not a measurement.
{"material": "Pnma ZrPtGe(100) on Pm-3m KMgH₃(100)", "family": "metals on semiconductors and insulators", "design": {"substrate": "KMgH3", "film": "ZrPtGe", "fit": 1}, "method": "One abrupt interface between two stoichiometric slabs in vacuum, at 0 K, with the film strained to the substrate. Indices are on the axes of each space group's standard setting. Each crystal was relaxed beforehand in r²SCAN+rVV10 in VASP. The learned potential PET-MAD ranked its faces and endings, and with D3 chose the arrangement, and but for magnetic metals and some other magnets set the film's thinning and inner displacements and each slab's far face, which DFT holds as they are. r²SCAN+rVV10 in our DFT code (PAW, 480 eV, dipole correction) relaxed up to 6 Å on each side of the interface, and the same atoms of each slab alone, for up to three pairs of endings. The values are those of the pair with the highest work of separation less the cost of its two cuts, which is the potential's less what the bare slabs gain in DFT. A further search with PET-MAD and D3 then tried KMgH₃(100) with further neutral cuts. Its best pair of endings was relaxed in the same way, with its next if that was within 0.5 J/m², unless the potential put them over 1.5 J/m² behind the first search's best. They're ranked against single points of the first search's leading pair on that build, whose relaxed bare film they use where they share it. In that ranking the cuts' costs are from the bare slabs' DFT energies. Any lead of under 0.4 J/m² then counts as a tie, as does one against a further pair that rests on the cost of a slab whose two faces are unlike. Band edges are those of the unstrained bulk crystals in HSE06, plus any spin–orbit shift, lined up by the atoms' potentials in each slab's middle, and followed to the interface along any field there.", "check_against_measurements": {"summary": "The barriers were compared with published measurements on 249 pairs, whatever face was measured and with a pair's two barriers related by its measured gap, and were 0.45 eV off for electrons and 0.53 for holes (root mean square), with the largest misses on wide gaps. Their differences between two substrates under one metal beat predicting none, though for electrons only narrowly without the gaps of over 5 eV, but those between two metals on one substrate didn't: they were 0.44 eV off against 0.38, though 70% of those measured at 0.2 eV or more had the right sign. The works were compared with those of 62 pairs, mostly from liquid drops on ceramics or glass and then raised by 28% (the median by which the solid metals' calculated surface energies exceed their liquids' measured surface tensions), and were 0.76 J/m² too high on average, most of all on nitrides, SiC and diamond, and their differences were worse than predicting none (1.04 against 0.54 J/m²). The dipole is unchecked. Where two metals' barriers were calculated to differ by 0.65 eV or more, the measured difference was typically a third of that, so a ranking of metals is the calculation's, and may not hold in real contacts. The 25 electron barriers that were calculated at 0.6 eV or less, with 1.5 eV or more for holes, were 0.5 eV too low on average. About a fifth of the library was added after this comparison: most of its magnets, ordered alloys and semimetals, every crystal of over 24 atoms, and those with Pr, Nd or a noble gas. Eleven electron barriers with those metals, seven of them Cr's, were then 0.77 eV off, or 0.43 without Cr on BN, which was 2.2 eV too low. Three more were stopped unfinished.", "properties": {"electron barrier": {"bar": "missed, with an error in a change of substrate of 0.63 eV, against a bar of 0.40 and 1.31 for predicting no change", "least_change_taken_as_resolved": "0.65 eV"}, "hole barrier": {"bar": "missed, with an error in a change of substrate of 0.80 eV, against a bar of 0.40 and 1.71 for predicting no change", "least_change_taken_as_resolved": "0.8 eV"}}, "failed": {"a barrier's change between two metals on one substrate": "an error of 0.44 eV, against a bar of 0.40 and 0.38 for predicting no change", "work of separation": "an error in a change of 1.04 J/m², against a bar of 0.45 and 0.54 for predicting no change"}}, "known_limit": "Against measurements of liquid metals on crystals with a gap, this method's works of separation did worse than predicting no change. They are those of ideal, clean faces, and can be many times the measured ones, above all on diamond, SiC and nitrides.", "warnings": ["Nothing tests how far the two crystals would react in time, or whether this interface could be grown. Other faces, endings or oxygen contents can give very different values."], "caution": "Some of these results are doubtful; see the notes after them.", "substrate": {"formula": "KMgH3", "space_group": "Pm-3m", "lattice_lengths_A": [3.974, 3.974, 3.974], "face": "(100)", "cells_in_the_ending": 2, "outer_planes_before_relaxing": "Mg₂H₄, K₂H₂ at 2.0 Å", "on_the_relaxed_bare_face": "each element's outermost atom lies at a depth of 0.0 Å for H, 0.1 Å for Mg and 2.0 Å for K", "hse06_gap_eV": 3.62, "r2scan_rvv10_gap_without_spin_orbit_coupling_eV": 3.22, "spin_orbit_coupling_included": false, "bare_ionisation_energy_eV": 5.25, "bare_electron_affinity_eV": 1.63}, "film": {"formula": "ZrPtGe", "space_group": "Pnma", "lattice_lengths_A": [6.677, 3.977, 7.685], "face": "(100)", "cells_in_the_ending": 1, "outer_planes_before_relaxing": "Zr, Zr at 0.4 Å, Pt at 1.1 Å, Ge₂ at 1.9 Å", "on_the_relaxed_bare_face": "each element's outermost atom lies at a depth of 0.0 Å for Zr, 0.9 Å for Pt and 1.3 Å for Ge", "note": "The lattice lengths are the unstrained crystal's, and the bare levels the strained film's.", "bare_work_function_eV": 3.63}, "fit": "2 cells of ZrPtGe(100) on 4 of KMgH₃(100), with [010] along [001], in 63.2 Å² and 148 atoms; the film is strained by +3.4% and −0.1% in the plane and −1.3% along its normal", "values": {"electron_barrier_eV": 0.2, "hole_barrier_eV": 3.42, "work_of_separation_J_per_m2": null, "shortest_distance_across_A": 2.0, "interface_dipole_eV": null}, "standard_errors": {"work_of_separation_J_per_m2": null, "electron_barrier_eV": 0.4, "hole_barrier_eV": 0.4, "interface_dipole_eV": null, "shortest_distance_across_A": 0.01}, "definitions": {"electron_barrier_eV": "The substrate's conduction edge less the Fermi level.", "hole_barrier_eV": "The Fermi level less the substrate's valence edge.", "work_of_separation_J_per_m2": "The energy to part the interface into two relaxed slabs, with the film still strained.", "shortest_distance_across_A": "The shortest distance between an atom of the substrate and one of the film.", "interface_dipole_eV": "How far joining raises the film's levels against the substrate's, from where a common vacuum level puts them.", "standard_errors": "Rough allowances for tied endings, a field in a slab, charge in r²SCAN's bands or a semimetal's gap on the k-mesh. They aren't statistical, and leave out the method's own error."}, "search": ["KMgH₃ ends, before relaxing and in 2 cells of its face, in Mg₂H₄, K₂H₂ at 2.0 Å", "ZrPtGe ends, before relaxing and in one cell of its face, in Zr, Zr at 0.4 Å, Pt at 1.1 Å, Ge₂ at 1.9 Å"], "other_endings": null, "bonding": "shortest distance across 2.00 Å (Zr–H, the film's atom first); contacts within 1.17 times their covalent radii and 0.7 Å of both atoms' shortest: Zr–H 15.8 per nm² at 2.00–2.29 Å, Pt–Mg 3.2 per nm² at 2.63 Å", "structure": {"cell_A": [[0.0, 7.947, 0.0], [-7.947, 0.0, 0.0], [0.0, 0.0, 44.8]], "symbols": "K H K H Mg H H Mg H H K H K H Mg H H Mg H H K H K H Mg H H Mg H H K H K H Mg H H Mg H H K H K H Mg H H Mg H H K H K H Mg H H Mg H H K H K H Mg H H Mg H H K H K H Mg H H Mg H H K H K H Mg H H Mg H H K H K H Mg H H Mg H H Pt Ge Ge Pt Zr Zr Pt Ge Ge Pt Zr Zr Pt Ge Ge Pt Zr Zr Pt Ge Ge Pt Zr Zr Pt Ge Ge Pt Zr Zr Pt Ge Ge Pt Zr Zr Pt Ge Ge Pt Zr Zr Pt Ge Ge Pt Zr Zr", "substrate_atoms": 100, "positions_from_the_learned_potential_A": [[-0.0, 7.94, 6.74], [-1.99, 5.95, 6.69], [-7.95, 3.97, 6.73], [-2.0, 1.98, 6.69], [-1.99, 5.96, 8.67], [-0.0, 5.96, 8.69], [-5.96, 3.97, 8.69], [-1.99, 1.98, 8.67], [-0.0, 1.99, 8.69], [-1.99, 3.97, 8.69], [-0.0, 7.95, 10.65], [-1.99, 5.96, 10.66], [-0.0, 3.97, 10.65], [-1.99, 1.99, 10.66], [-1.99, 5.96, 12.63], [0.0, 5.96, 12.63], [-5.96, 3.97, 12.63], [-1.99, 1.99, 12.63], [0.0, 1.99, 12.63], [-1.99, 3.97, 12.63], [0.0, 0.0, 14.62], [-1.99, 5.96, 14.62], [0.0, 3.97, 14.62], [-1.99, 1.99, 14.62], [-1.99, 5.96, 16.6], [0.0, 5.96, 16.6], [-5.96, 3.97, 16.6], [-1.99, 1.99, 16.6], [0.0, 1.99, 16.6], [-1.99, 3.97, 16.6], [0.0, 0.0, 18.59], [-1.99, 5.96, 18.59], [0.0, 3.97, 18.59], [-1.99, 1.99, 18.59], [-2.01, 5.96, 20.52], [-7.93, 5.96, 20.6], [-5.93, 3.98, 20.62], [-2.01, 1.99, 20.52], [-7.93, 1.99, 20.6], [-2.0, 3.98, 20.6], [-7.87, 7.95, 22.36], [-2.03, 5.96, 22.52], [-7.87, 3.98, 22.36], [-2.03, 1.99, 22.52], [-1.94, 5.96, 24.36], [-0.14, 5.98, 25.05], [-6.71, 3.98, 24.68], [-1.94, 2.0, 24.36], [-0.14, 2.0, 25.05], [-1.41, 3.98, 24.36], [-3.98, 3.97, 6.74], [-5.96, 1.98, 6.69], [-3.97, 7.94, 6.73], [-5.97, 5.95, 6.69], [-5.96, 1.98, 8.67], [-3.98, 1.99, 8.69], [-1.99, 7.94, 8.69], [-5.96, 5.96, 8.67], [-3.98, 5.96, 8.69], [-5.96, 7.95, 8.69], [-3.98, 3.97, 10.65], [-5.96, 1.99, 10.66], [-3.98, 7.94, 10.65], [-5.97, 5.96, 10.66], [-5.96, 1.99, 12.63], [-3.97, 1.99, 12.63], [-1.99, 0.0, 12.63], [-5.96, 5.96, 12.63], [-3.97, 5.96, 12.63], [-5.96, 0.0, 12.63], [-3.97, 3.97, 14.62], [-5.96, 1.99, 14.62], [-3.97, 0.0, 14.62], [-5.96, 5.96, 14.62], [-5.96, 1.99, 16.6], [-3.97, 1.99, 16.6], [-1.99, 0.0, 16.6], [-5.96, 5.96, 16.6], [-3.97, 5.96, 16.6], [-5.96, 0.0, 16.6], [-3.97, 3.97, 18.59], [-5.96, 1.99, 18.59], [-3.97, 0.0, 18.59], [-5.96, 5.96, 18.59], [-5.94, 1.99, 20.52], [-3.99, 1.99, 20.64], [-2.0, 0.0, 20.6], [-5.94, 5.96, 20.52], [-3.99, 5.97, 20.64], [-5.93, 0.0, 20.62], [-4.04, 3.98, 22.59], [-5.97, 1.99, 22.78], [-4.04, 0.0, 22.6], [-5.97, 5.96, 22.78], [-6.04, 1.99, 24.86], [-3.93, 1.99, 24.78], [-1.42, 0.01, 24.37], [-6.04, 5.97, 24.86], [-3.93, 5.96, 24.78], [-6.71, 0.01, 24.68], [-5.45, 0.0, 38.11], [-7.02, 5.96, 38.07], [-2.83, 0.0, 37.96], [-1.48, 5.96, 37.09], [-4.38, 5.96, 36.52], [-7.49, 0.0, 36.13], [-2.53, 0.0, 35.27], [-1.03, 5.96, 34.62], [-5.02, 0.01, 34.56], [-6.5, 5.97, 33.93], [-3.42, 5.97, 33.16], [-0.52, 0.0, 32.77], [-5.4, 0.01, 32.0], [-6.89, 5.96, 31.39], [-2.92, 0.0, 31.26], [-1.41, 5.97, 30.66], [-4.51, 5.96, 29.87], [-7.38, 0.0, 29.5], [-2.47, 0.01, 28.7], [-0.97, 5.96, 28.07], [-5.04, 0.0, 27.83], [-6.48, 5.96, 27.47], [-3.46, 5.96, 26.84], [-0.32, 0.01, 26.05], [-5.45, 3.98, 38.11], [-7.02, 1.99, 38.07], [-2.83, 3.98, 37.96], [-1.48, 1.99, 37.09], [-4.38, 1.99, 36.52], [-7.49, 3.98, 36.13], [-2.53, 3.98, 35.27], [-1.03, 1.99, 34.62], [-5.02, 3.98, 34.56], [-6.5, 1.99, 33.93], [-3.42, 1.99, 33.16], [-0.52, 3.98, 32.77], [-5.4, 3.98, 32.0], [-6.89, 1.99, 31.38], [-2.92, 3.98, 31.26], [-1.41, 1.99, 30.66], [-4.51, 1.99, 29.87], [-7.38, 3.97, 29.5], [-2.47, 3.98, 28.7], [-0.97, 1.99, 28.07], [-5.04, 3.98, 27.83], [-6.48, 1.99, 27.47], [-3.46, 1.99, 26.84], [-0.32, 3.98, 26.06]], "relaxed_positions_A": [[-0.0, 7.94, 6.74], [-1.99, 5.95, 6.69], [-7.95, 3.97, 6.73], [-2.0, 1.98, 6.69], [-1.99, 5.96, 8.67], [-0.0, 5.96, 8.69], [-5.96, 3.97, 8.69], [-1.99, 1.98, 8.67], [-0.0, 1.99, 8.69], [-1.99, 3.97, 8.69], [-0.0, 7.95, 10.65], [-1.99, 5.96, 10.66], [-0.0, 3.97, 10.65], [-1.99, 1.99, 10.66], [-1.99, 5.96, 12.63], [0.0, 5.96, 12.63], [-5.96, 3.97, 12.63], [-1.99, 1.99, 12.63], [0.0, 1.99, 12.63], [-1.99, 3.97, 12.63], [0.0, 0.0, 14.62], [-1.99, 5.96, 14.62], [0.0, 3.97, 14.62], [-1.99, 1.99, 14.62], [-1.99, 5.96, 16.6], [0.0, 5.96, 16.6], [-5.96, 3.97, 16.6], [-1.99, 1.99, 16.6], [0.0, 1.99, 16.6], [-1.99, 3.97, 16.6], [0.0, 0.0, 18.59], [-1.99, 5.96, 18.59], [0.0, 3.97, 18.59], [-1.99, 1.99, 18.59], [-2.01, 5.96, 20.56], [-7.93, 5.96, 20.56], [-5.91, 3.97, 20.57], [-2.01, 1.99, 20.56], [-7.93, 1.99, 20.56], [-1.99, 3.97, 20.57], [-7.84, 7.95, 22.39], [-2.03, 5.96, 22.52], [-7.84, 3.97, 22.39], [-2.03, 1.99, 22.52], [-1.94, 5.96, 24.41], [-0.12, 5.96, 24.99], [-6.68, 3.98, 24.75], [-1.94, 1.99, 24.41], [-0.12, 1.99, 24.99], [-1.33, 3.98, 24.32], [-3.98, 3.97, 6.74], [-5.96, 1.98, 6.69], [-3.97, 7.94, 6.73], [-5.97, 5.95, 6.69], [-5.96, 1.98, 8.67], [-3.98, 1.99, 8.69], [-1.99, 7.94, 8.69], [-5.96, 5.96, 8.67], [-3.98, 5.96, 8.69], [-5.96, 7.95, 8.69], [-3.98, 3.97, 10.65], [-5.96, 1.99, 10.66], [-3.98, 7.94, 10.65], [-5.97, 5.96, 10.66], [-5.96, 1.99, 12.63], [-3.97, 1.99, 12.63], [-1.99, 0.0, 12.63], [-5.96, 5.96, 12.63], [-3.97, 5.96, 12.63], [-5.96, 0.0, 12.63], [-3.97, 3.97, 14.62], [-5.96, 1.99, 14.62], [-3.97, 0.0, 14.62], [-5.96, 5.96, 14.62], [-5.96, 1.99, 16.6], [-3.97, 1.99, 16.6], [-1.99, 0.0, 16.6], [-5.96, 5.96, 16.6], [-3.97, 5.96, 16.6], [-5.96, 0.0, 16.6], [-3.97, 3.97, 18.59], [-5.96, 1.99, 18.59], [-3.97, 0.0, 18.59], [-5.96, 5.96, 18.59], [-5.92, 1.99, 20.59], [-3.97, 1.99, 20.59], [-1.99, 0.0, 20.57], [-5.92, 5.96, 20.59], [-3.97, 5.96, 20.59], [-5.91, 0.0, 20.57], [-4.05, 3.98, 22.73], [-5.96, 1.99, 22.66], [-4.05, 0.0, 22.73], [-5.96, 5.96, 22.66], [-6.07, 1.99, 24.98], [-4.02, 1.99, 24.79], [-1.33, 0.0, 24.32], [-6.07, 5.96, 24.98], [-4.02, 5.96, 24.79], [-6.68, 0.0, 24.75], [-5.51, 0.0, 38.16], [-7.08, 5.96, 38.12], [-2.89, 0.0, 38.0], [-1.55, 5.96, 37.14], [-4.45, 5.96, 36.56], [-7.55, 0.0, 36.18], [-2.59, 0.0, 35.32], [-1.09, 5.96, 34.67], [-5.08, 0.0, 34.6], [-6.56, 5.97, 33.98], [-3.48, 5.96, 33.2], [-0.58, 0.0, 32.82], [-5.46, 0.0, 32.05], [-6.96, 5.96, 31.43], [-2.98, 0.0, 31.33], [-1.49, 5.96, 30.69], [-4.56, 5.96, 29.94], [-7.48, 0.0, 29.55], [-2.54, 0.0, 28.78], [-1.05, 5.96, 28.07], [-5.05, 0.0, 27.88], [-6.53, 5.96, 27.57], [-3.49, 5.96, 26.82], [-0.39, 0.0, 26.09], [-5.51, 3.97, 38.16], [-7.08, 1.99, 38.12], [-2.89, 3.98, 38.0], [-1.55, 1.99, 37.14], [-4.45, 1.99, 36.56], [-7.55, 3.97, 36.18], [-2.59, 3.98, 35.32], [-1.09, 1.99, 34.67], [-5.08, 3.98, 34.6], [-6.56, 1.99, 33.98], [-3.48, 1.99, 33.2], [-0.58, 3.97, 32.82], [-5.46, 3.98, 32.05], [-6.96, 1.99, 31.43], [-2.98, 3.98, 31.33], [-1.49, 1.99, 30.69], [-4.56, 1.99, 29.94], [-7.48, 3.98, 29.55], [-2.54, 3.98, 28.78], [-1.05, 1.99, 28.07], [-5.05, 3.98, 27.88], [-6.53, 1.99, 27.57], [-3.49, 1.99, 26.82], [-0.39, 3.98, 26.09]], "largest_force_eV_per_A": 0.069}, "notes_on_the_results": {"warnings": ["The slab of KMgH₃ carries a field, by which its levels are put 0.12 eV lower at the interface than in its middle. The values are less sure for that.", "Another arrangement ties with the reported one, so its values could have come first.", "The comparison with measurements was made on an earlier build than this pair's runs, and wasn't repeated on theirs."], "why_null": "Values of work_of_separation_J_per_m2, interface_dipole_eV and other_endings that aren't known to be sound are left out."}, "run_times": ["structure search with the learned potential PET-MAD and D3 (148 atoms): 387 s on 16 vCPUs (AMD EPYC).", "r²SCAN+rVV10 potentials and edges of a bulk crystal in our DFT code (5 atoms): 7 s on 16 vCPUs (AMD EPYC).", "HSE06 band edges of a bulk crystal in our DFT code (5 atoms): 4 s on 16 vCPUs (Intel Xeon).", "r²SCAN+rVV10 relaxation of a slab in our DFT code, 7 runs (48 to 148 atoms): 38 to 449 s each on 16 vCPUs (AMD EPYC, Intel Xeon).", "r²SCAN+rVV10 single point of a slab in our DFT code, 7 runs (48 to 148 atoms): 31 to 765 s each on 16 vCPUs (AMD EPYC, Intel Xeon).", "structure search with the learned potential PET-MAD and D3 (148 atoms): 581 s on 16 vCPUs (AMD EPYC).", "r²SCAN+rVV10 single point of a slab in our DFT code, 3 runs (148 atoms): 154 to 382 s each on 16 vCPUs (AMD EPYC, Intel Xeon).", "r²SCAN+rVV10 single point of a slab in our DFT code, 4 runs (48 to 100 atoms): 61 to 204 s each on 8 vCPUs (AMD EPYC, Intel Xeon).", "potentials and band edges of a bulk crystal in our DFT code, in r²SCAN+rVV10 (5 atoms): 3 s on 16 vCPUs (AMD EPYC).", "r²SCAN+rVV10 relaxation of a slab in our DFT code, 2 runs (148 atoms): 397 to 634 s each on 16 vCPUs (Intel Xeon).", "r²SCAN+rVV10 relaxation of a slab in our DFT code, 2 runs (48 to 100 atoms): 29 to 138 s each on 8 vCPUs (AMD EPYC).", "energies of bare slabs, with their faces cut and relaxed, in the learned potential PET-MAD with D3, 2 runs (100 atoms): 24 to 27 s each on 4 vCPUs (Intel Xeon).", "HSE06 band edges of KMgH₃, at listed points and over the zone, in our DFT code (5 atoms): 9 s on 16 vCPUs (Intel Xeon)."]}